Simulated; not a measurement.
{"capacitor": "A film of wurtzite Al₀.₆₇Sc₀.₃₃N (0001), 8 cation planes thick, at the polar bulk's lattice, between Rh(111) electrodes, polarised upwards, with one N moved from the film's outermost layer into the electrode at the bottom face", "model": "It's a periodic stack at 0 K, which starts as one domain with abrupt, coherent interfaces, though the search may move their outermost anions. One slab of the electrode joins the film's top to the next image's bottom, which shorts the capacitor. The cell's area is 82.9 Å², each plane has 9 of the film's cations, and the electrodes are strained onto it. The alloy is one ordered arrangement, with the same composition in every layer, and its rarer cations in zigzag chains of neighbours across the film, so its gap can differ from a random alloy's. Unless a change is named, the film starts stoichiometric, in whole bilayers. Polarisation is counted from the flat, layered form's, so it points to the metal-polar face.", "method": "Plane-wave PAW DFT in VASP 6.6.1 at 520 eV, with 2 irreducible k-points, Gaussian smearing of 0.15 eV and no spin. For each face the learned potential PET-MAD proposed structures, from a basin-hopping search of the registry and the outermost atoms' places, at one orientation of the electrode. Where it found several low ones, they were ranked by three DFT steps each, in a film of 6 cation planes whose middle was held as in the bulk. The whole stack's atoms and its third cell vector were then relaxed in r²SCAN+rVV10, with PET-MAD proposing the steps. Every other method is a single point on that structure. In that relaxed stack PET-MAD tried 9 anions to take and 24 places for the atom. After three DFT steps its best starts had 0.12 eV, 0.16 eV and 0.00 eV over the one that was relaxed in r²SCAN+rVV10, as a neutral cell. The defect repeats every 83 Å² (1.2×10¹⁴ cm⁻²), with its nearest image 9.8 Å away. A defect can trade electrons with the electrodes, and a charged one is then a sheet of charge, which can cost more than a dilute one would. No atom enters or leaves the cell. Where atoms took each other's sites, the defect is given where it ended. The emptied site is carried with the cation planes beside it. The bands' shifts are those of the electrostatic potential at the cations. A barrier is the distance from the Fermi level to the film's band edge, extrapolated to its outermost cations along the straight line of the electrostatic potential at its middle's atoms, whose slope is the field. In a polar (001) fluorite that line is fitted with a tail from each face, which falls to 31% a plane, so its field is the one that the middle would have without the faces' distortions. r²SCAN+rVV10's edges are those of a crystal that repeats the film's middle, on a Γ-centred mesh and without spin–orbit coupling. A layer's offset is null where it lacks a fifth or more of the bulk's anions.", "known_errors": "These energies have no measured values to be checked against. Faces of nearly the same energy can have very different barriers, and the search can miss a lower one. Between HfO₂, Hf₀.₅Zr₀.₅O₂ and ZrO₂ on one electrode, beyond the usual shift between those films, 30% of the barriers differed by over 0.25 eV (14% of their mean), and the worst by 2.5 eV, which can reverse the change on switching. So such a difference may come from the face that was found, and not from the film or electrode.", "numerical_checks": "The relaxation took 3 DFT points, and left a largest force of 0.030 eV/Å. A single point with spin ended with no moment over 0.05 µB.", "the_film's_bulk": {"lattice": "stress-free", "atoms_in_its_cell": 12, "that_cell's_r²SCAN+rVV10_edges_A": [5.636, 5.657, 4.96], "angles_deg": [90.0, 90.0, 119.9], "gaps_eV": {"r²SCAN+rVV10": 3.28, "PBEsol": 2.8, "LDA": 2.75, "RPBE": 2.94, "TASK": 3.93, "HSE06": 4.2}, "the_polar_phase's_r²SCAN+rVV10_polarisation_across_the_film_uC_per_cm2": 106.3, "its_PBEsol_optical_permittivity": 5.7}, "the_electrodes": {"crystal": "fcc Rh", "face": "Rh(111)", "r²SCAN+rVV10_bulk_a_b_c_A": [3.795, 3.795, 3.795], "principal_strains_to_fit_the_film_percent": [1.4, 0.9], "atomic_planes": 5, "atoms_in_its_first_plane": {"Rh": 13}}, "energy_to_make_it_eV": {"r²SCAN+rVV10": 2.59, "PBEsol": 2.2, "LDA": 2.18, "RPBE": 2.47, "the_methods_agree_in_sign": "yes", "PBEsol_on_a_finer_k-mesh": 2.16}, "without_the_defect": {"outcome": "It stays polar, with 100% of the bulk's polarisation across its middle.", "r²SCAN+rVV10_barriers_at_the_bottom_and_top_eV": {"for_electrons": [1.77, 1.83], "for_holes": [1.53, 1.47]}, "r²SCAN+rVV10_upward_field_MV_per_cm": 0.4}, "r²SCAN+rVV10_surroundings": {"the_emptied_site": {"height_above_the_bottom_cation_plane_A": -0.38, "its_nearest_atoms_before_A": "Al 1.84; Al 1.85; Sc 2.04; Rh 2.06; N 2.94; Al 2.94; N 2.94", "and_after_A": "Rh 1.53; Al 1.84; Al 1.84; Sc 2.00; N 2.81; N 2.83; Al 2.94"}, "the_moved_or_added_atom": {"height_above_the_bottom_cation_plane_A": -3.5, "its_nearest_atoms_A": "Rh 1.99; Rh 1.99; Rh 1.99; Rh 2.00; Rh 2.04; Rh 2.28", "Bader_charge_e": -0.84, "depth_past_the_electrode's_first_plane_of_metal_A": 1.08}, "electrons_that_the_electrode's_own_atoms_gain_at_the_bottom_and_top_by_Bader": [0.71, -0.03], "cation_planes_from_the_bottom": {"height_A": [0.0, 2.47, 4.95, 7.44, 9.93, 12.41, 14.88, 17.4], "cations'_offset_above_their_layer's_anions_A": [0.43, 0.5, 0.51, 0.51, 0.51, 0.51, 0.5, 0.55], "that_offset_in_the_bulk_A": [0.5, 0.5, 0.5, 0.5, 0.5, 0.5, 0.5, 0.5], "states_at_the_Fermi_level_per_eV_and_cation": [0.032, 0.0046, 0.00051, 0.00011, 0.0003, 0.0013, 0.011, 0.034], "cations'_mean_Bader_charge_e": [2.17, 2.23, 2.23, 2.23, 2.23, 2.23, 2.22, 2.15], "that_offset_without_the_defect_A": [0.47, 0.5, 0.51, 0.51, 0.51, 0.5, 0.5, 0.55], "the_defect's_shift_of_the_bands_against_the_Fermi_level_eV": [-0.21, -0.09, -0.05, -0.05, -0.05, -0.04, -0.02, -0.01]}}, "r²SCAN+rVV10_structure": {"formula": "Al48N72Sc24Rh65", "cell_A": [[0.0, 9.81, 0.0], [-8.455, 4.905, 0.0], [-2.629, -2.551, 30.984]], "only_these_atoms_are_printed": "those within 4.5 Å of the defect", "the_emptied_site_x_y_z_A": [-6.63, 11.54, -0.38], "atoms_x_y_z_A": "Rh -5.98 13.04 -6.89; Rh -4.04 5.10 -6.89; Rh -6.65 5.86 -6.86; Rh -3.39 2.48 -6.85; Rh -0.12 8.90 -6.84; Rh -5.34 10.38 -6.83; Rh -7.91 11.16 -6.79; Rh -3.58 6.61 -4.79; Rh -6.22 7.34 -4.71; Rh -5.52 4.77 -4.71; Rh -2.35 11.15 -4.68; Rh -2.87 3.95 -4.67; Rh -0.96 5.88 -4.66; Rh -4.30 9.23 -4.65; Rh -1.65 8.56 -4.64; Rh -8.18 5.54 -4.64; Rh -4.87 11.80 -4.64; Rh -6.89 9.99 -4.60; Rh -7.55 12.66 -4.60; N -5.94 13.06 -3.50; Rh -2.51 5.51 -2.67; Rh -5.01 6.24 -2.55; Rh -7.62 6.99 -2.52; Rh -1.22 10.09 -2.52; Rh -1.83 2.82 -2.51; Rh -5.83 8.82 -2.50; Rh -0.67 7.45 -2.42; Rh -4.32 3.46 -2.35; Rh -0.02 4.82 -2.32; Rh -3.86 10.55 -2.30; Rh -6.97 4.45 -2.21; Rh -6.55 11.53 -1.91; N -6.67 7.95 -0.67; N -1.10 7.92 -0.45; N -3.85 3.22 -0.36; N -0.69 4.81 -0.19; N -3.68 9.83 -0.17; N -6.58 4.86 -0.12; Sc -5.74 9.78 -0.03; Al -8.44 8.02 -0.02; Al -8.43 11.42 -0.02; Al -5.66 13.04 0.02; Sc -0.20 9.75 0.02; Al -2.86 1.69 0.05; N -8.31 11.55 1.87; N -5.55 12.83 1.90; N -5.81 9.74 2.14; Sc -0.81 4.81 2.34; Sc -6.54 4.83 2.36; Sc -3.69 9.78 2.38; Al -3.76 3.19 2.49; Al -0.97 8.03 2.51; Al -6.58 11.42 2.56"}, "run_times": ["r²SCAN+rVV10 relaxation of the film's bulk crystal in VASP (12 atoms): 1,844 s on 32 vCPUs (AMD EPYC).", "r²SCAN+rVV10, PBEsol, LDA, RPBE, TASK band edges of the film's bulk crystal in VASP (12 atoms): 82 s on 32 vCPUs (Intel Xeon).", "HSE06 band edges of the film's bulk crystal in VASP (12 atoms): 927 s on 32 vCPUs (AMD EPYC).", "r²SCAN+rVV10 Berry phases and PBEsol optical permittivity of the film's bulk crystal in VASP (12 atoms): 672 s on 32 vCPUs (AMD EPYC).", "r²SCAN+rVV10 relaxation of an electrode's bulk crystal in VASP (4 atoms): 387 s on 16 vCPUs (AMD EPYC).", "search for an interface's structure with the learned potential PET-MAD, 2 runs (137 atoms): 480 to 796 s each on 32 vCPUs (AMD EPYC, Intel Xeon).", "first relaxation of a capacitor with the learned potential PET-MAD, 4 runs (173 to 209 atoms): 17 to 23 s each on 8 vCPUs (AMD EPYC, Intel Xeon).", "r²SCAN+rVV10 relaxation of a capacitor in VASP, with steps from PET-MAD, 7 runs (173 to 209 atoms): 2,793 to 12,684 s each on 32 vCPUs (AMD EPYC, Intel Xeon).", "search for a defect's site with the learned potential PET-MAD (209 atoms): 220 s on 32 vCPUs (Intel Xeon).", "r²SCAN+rVV10 single point of a capacitor in VASP, with Bader charges by critic2, 2 runs (209 atoms): 2,076 to 2,500 s each on 32 vCPUs (AMD EPYC).", "PBEsol, LDA, RPBE single points of a capacitor in VASP, 2 runs (209 atoms): 1,527 to 2,440 s each on 32 vCPUs (Intel Xeon).", "PBEsol single point of a capacitor in VASP, 2 runs (209 atoms): 1,305 to 1,968 s each on 32 vCPUs (AMD EPYC).", "r²SCAN+rVV10 single point of a capacitor with spin in VASP, 2 runs (209 atoms): 4,817 to 7,639 s each on 32 vCPUs (AMD EPYC).", "TASK single point of a capacitor in VASP (209 atoms): 2,272 s on 32 vCPUs (AMD EPYC).", "r²SCAN+rVV10 band edges and Berry phase of a crystal that repeats the film's middle in VASP (12 atoms): 85 s on 32 vCPUs (Intel Xeon)."]}